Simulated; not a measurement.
{"material": "Pm-3m YPd₃(110) on P6₃/mmc CaIn₂P₂(10-10)", "family": "metals on semiconductors and insulators", "design": {"substrate": "CaIn2P2", "film": "YPd3", "fit": 1}, "method": "One abrupt interface between two stoichiometric slabs in vacuum, at 0 K, with the film strained to the substrate. Indices are on the axes of each space group's standard setting. Each crystal was relaxed beforehand in r²SCAN+rVV10 in VASP. The learned potential PET-MAD ranked its faces and endings, and with D3 chose the arrangement, and but for magnetic metals and some other magnets set the film's thinning and inner displacements and each slab's far face, which DFT holds as they are. r²SCAN+rVV10 in our DFT code (PAW, 480 eV, dipole correction) relaxed up to 6 Å on each side of the interface, and the same atoms of each slab alone, for up to three pairs of endings. The values are those of the pair with the highest work of separation less the cost of its two cuts, which is the potential's less what the bare slabs gain in DFT. Band edges are those of the unstrained bulk crystals in HSE06, plus any spin–orbit shift from r²SCAN in VASP, lined up by the atoms' potentials in each slab's middle, and followed to the interface along any field there.", "check_against_measurements": {"summary": "The barriers were compared with published measurements on 249 pairs, whatever face was measured and with a pair's two barriers related by its measured gap, and were 0.45 eV off for electrons and 0.53 for holes (root mean square), with the largest misses on wide gaps. Their differences between two substrates under one metal beat predicting none, though for electrons only narrowly without the gaps of over 5 eV, but those between two metals on one substrate didn't: they were 0.44 eV off against 0.38, though 70% of those measured at 0.2 eV or more had the right sign. The works were compared with those of 62 pairs, mostly from liquid drops on ceramics or glass and then raised by 28% (the median by which the solid metals' calculated surface energies exceed their liquids' measured surface tensions), and were 0.76 J/m² too high on average, most of all on nitrides, SiC and diamond, and their differences were worse than predicting none (1.04 against 0.54 J/m²). The dipole is unchecked. Where two metals' barriers were calculated to differ by 0.65 eV or more, the measured difference was typically a third of that, so a ranking of metals is the calculation's, and may not hold in real contacts. The 25 electron barriers that were calculated at 0.6 eV or less, with 1.5 eV or more for holes, were 0.5 eV too low on average. About a fifth of the library was added after this comparison: most of its magnets, ordered alloys and semimetals, every crystal of over 24 atoms, and those with Pr, Nd or a noble gas. Eleven electron barriers with those metals, seven of them Cr's, were then 0.77 eV off, or 0.43 without Cr on BN, which was 2.2 eV too low. Three more were stopped unfinished.", "properties": {"electron barrier": {"bar": "missed, with an error in a change of substrate of 0.63 eV, against a bar of 0.40 and 1.31 for predicting no change", "least_change_taken_as_resolved": "0.65 eV"}, "hole barrier": {"bar": "missed, with an error in a change of substrate of 0.80 eV, against a bar of 0.40 and 1.71 for predicting no change", "least_change_taken_as_resolved": "0.8 eV"}}, "failed": {"a barrier's change between two metals on one substrate": "an error of 0.44 eV, against a bar of 0.40 and 0.38 for predicting no change", "work of separation": "an error in a change of 1.04 J/m², against a bar of 0.45 and 0.54 for predicting no change"}}, "known_limit": "Against measurements of liquid metals on crystals with a gap, this method's works of separation did worse than predicting no change. They are those of ideal, clean faces, and can be many times the measured ones, above all on diamond, SiC and nitrides.", "warnings": ["Nothing tests how far the two crystals would react in time, or whether this interface could be grown. Other faces, endings or oxygen contents can give very different values."], "caution": "Some of these results are doubtful; see the notes after them.", "substrate": {"formula": "CaIn2P2", "space_group": "P6_3/mmc", "lattice_lengths_A": [4.036, 4.036, 17.422], "face": "(10-10)", "cells_in_the_ending": 1, "outer_planes_before_relaxing": "In₂, P₂ at 1.2 Å, Ca₂ at 2.3 Å", "on_the_relaxed_bare_face": "each element's outermost atom lies at a depth of 0.0 Å for In, 0.5 Å for P and 1.9 Å for Ca", "hse06_gap_eV": 1.14, "r2scan_rvv10_gap_without_spin_orbit_coupling_eV": 0.86, "spin_orbit_coupling_included": true, "bare_ionisation_energy_eV": 3.3, "bare_electron_affinity_eV": 2.16}, "film": {"formula": "YPd3", "space_group": "Pm-3m", "lattice_lengths_A": [4.083, 4.083, 4.083], "face": "(110)", "cells_in_the_ending": 1, "outer_planes_before_relaxing": "Pd₂, YPd at 1.4 Å, Pd₂ at 2.9 Å", "on_the_relaxed_bare_face": "each element's outermost atom lies at a depth of 0.0 Å for Pd and 1.3 Å for Y", "note": "The lattice lengths are the unstrained crystal's, and the bare levels the strained film's.", "bare_work_function_eV": 4.43}, "fit": "3 cells of YPd₃(110) on 1 of CaIn₂P₂(10-10), with [001] along [1-210], in 70.3 Å² and 118 atoms; the film is strained by +0.6% and −1.2% in the plane and +0.5% along its normal", "values": {"electron_barrier_eV": 1.24, "hole_barrier_eV": -0.1, "work_of_separation_J_per_m2": 1.95, "shortest_distance_across_A": 2.28, "interface_dipole_eV": 1.04}, "standard_errors": {"electron_barrier_eV": 0.1, "hole_barrier_eV": 0.1, "interface_dipole_eV": 0.1}, "definitions": {"electron_barrier_eV": "The substrate's conduction edge less the Fermi level.", "hole_barrier_eV": "The Fermi level less the substrate's valence edge.", "work_of_separation_J_per_m2": "The energy to part the interface into two relaxed slabs, with the film still strained.", "shortest_distance_across_A": "The shortest distance between an atom of the substrate and one of the film.", "interface_dipole_eV": "How far joining raises the film's levels against the substrate's, from where a common vacuum level puts them.", "standard_errors": "Rough allowances for tied endings, a field in a slab, charge in r²SCAN's bands or a semimetal's gap on the k-mesh. They aren't statistical, and leave out the method's own error."}, "search": ["the learned potential PET-MAD, with D3's dispersion, relaxed 30 placings of 3 pairs of endings, and has a work of separation of 2.06 J/m² for this one", "CaIn₂P₂ ends, before relaxing and in one cell of its face, in In₂, P₂ at 1.2 Å, Ca₂ at 2.3 Å", "YPd₃ ends, before relaxing and in one cell of its face, in Pd₂, YPd at 1.4 Å, Pd₂ at 2.9 Å"], "other_endings": ["in the same DFT with YPd₃ ending in Pd, YPd at 1.4 Å, Pd₂ at 2.9 Å (the cut goes through a plane of Pd₂, and leaves it partly filled, with Pd), which ranks 0.26 J/m² behind: electron barrier 1.27 eV, hole barrier −0.13 eV, dipole +0.47 eV and work of separation 1.76 J/m², with a bare work function of 3.90 eV for YPd₃ and Pd–P nearest across (its joined cell's furthest atom, of P, moved 3.07 Å; less sure, for a negative barrier, states deep in a bare slab's gap, a rearranged joined cell and the start of a reaction or of mixing)", "in the same DFT with YPd₃ ending in YPd, Pd₂ at 1.4 Å, YPd at 2.9 Å, which ranks 0.74 J/m² behind: electron barrier 1.40 eV, hole barrier −0.26 eV, dipole −0.27 eV and work of separation 1.22 J/m², with a bare work function of 3.29 eV for YPd₃ and Pd–P nearest across (its joined cell's furthest atom, of In, moved 0.52 Å; less sure, for charge in r²SCAN's own bands, a negative barrier and states deep in a bare slab's gap)"], "bonding": "shortest distance across 2.28 Å (Pd–P, the film's atom first); contacts within 1.17 times their covalent radii and 0.7 Å of both atoms' shortest: Pd–P 5.7 per nm² at 2.28–2.40 Å, Pd–In 12.8 per nm² at 2.67–2.97 Å, Pd–Ca 4.3 per nm² at 2.84–3.46 Å, Y–In 1.4 per nm² at 3.16 Å", "structure": {"cell_A": [[4.036, 0.0, 0.0], [0.0, 17.422, 0.0], [0.0, 0.0, 50.4]], "symbols": "In In P P Ca Ca In In P P In In P P Ca Ca In In P P In In P P Ca Ca In In P P In In P P Ca Ca In In P P In In P P Ca Ca In In P P In In P P Ca Ca In In P P In In P P Ca Ca P P In In Y Pd Pd Pd Y Pd Pd Pd Y Pd Pd Pd Y Pd Pd Pd Y Pd Pd Pd Y Pd Pd Pd Y Pd Pd Pd Y Pd Pd Pd Y Pd Pd Pd Y Pd Pd Pd Y Pd Pd Pd Y Pd Pd Pd", "substrate_atoms": 70, "positions_from_the_learned_potential_A": [[4.04, 14.46, 7.58], [4.03, 11.68, 7.6], [2.02, 10.34, 8.29], [2.02, 15.81, 8.27], [4.03, 0.17, 9.62], [4.03, 8.54, 9.62], [2.02, 14.47, 10.66], [2.02, 11.67, 10.67], [2.02, 6.94, 10.64], [2.01, 1.78, 10.65], [4.03, 2.98, 11.74], [4.03, 5.74, 11.73], [4.03, 10.52, 11.81], [4.03, 15.62, 11.81], [2.02, 0.08, 12.98], [2.02, 8.63, 12.98], [4.04, 14.46, 14.15], [4.04, 11.68, 14.15], [4.04, 6.92, 14.15], [4.04, 1.79, 14.15], [2.02, 2.97, 15.32], [2.02, 5.75, 15.32], [2.02, 10.5, 15.32], [2.02, 15.63, 15.32], [4.04, 0.0, 16.48], [4.04, 8.71, 16.48], [2.02, 14.46, 17.65], [2.02, 11.68, 17.65], [2.02, 6.92, 17.65], [2.02, 1.79, 17.65], [0.0, 2.97, 18.81], [0.0, 5.75, 18.81], [0.0, 10.5, 18.81], [0.0, 15.63, 18.81], [2.02, 0.0, 19.98], [2.02, 8.71, 19.98], [4.04, 14.46, 21.14], [4.04, 11.68, 21.14], [4.04, 6.92, 21.14], [4.04, 1.79, 21.14], [2.02, 2.97, 22.31], [2.02, 5.75, 22.31], [2.02, 10.5, 22.31], [2.02, 15.63, 22.31], [4.04, 0.0, 23.47], [4.04, 8.71, 23.47], [2.02, 14.46, 24.64], [2.02, 11.68, 24.64], [2.02, 6.92, 24.64], [2.02, 1.79, 24.64], [0.0, 2.97, 25.8], [0.0, 5.75, 25.8], [0.0, 10.5, 25.8], [0.0, 15.63, 25.8], [2.01, 17.28, 27.31], [2.02, 8.75, 27.03], [0.0, 14.07, 27.74], [4.03, 11.39, 28.24], [4.03, 6.99, 28.13], [4.03, 1.8, 28.14], [2.01, 3.05, 29.23], [2.02, 5.87, 29.34], [2.01, 10.46, 29.52], [2.02, 14.77, 29.15], [4.04, 14.03, 31.09], [4.03, 8.68, 30.65], [2.01, 6.84, 31.82], [2.01, 16.57, 30.34], [4.02, 0.56, 31.09], [4.03, 3.65, 31.54], [4.03, 9.26, 42.82], [4.03, 6.35, 42.76], [2.01, 7.82, 41.49], [2.01, 4.88, 41.49], [4.03, 6.35, 39.97], [4.03, 9.26, 40.03], [2.01, 4.9, 38.55], [2.01, 7.8, 38.55], [4.03, 9.25, 37.19], [4.03, 6.36, 37.04], [2.01, 7.8, 35.67], [2.01, 4.96, 35.65], [4.03, 6.53, 33.96], [4.03, 9.32, 34.46], [2.01, 4.74, 32.88], [2.02, 8.9, 32.9], [4.03, 3.45, 42.82], [4.03, 0.54, 42.76], [2.01, 2.01, 41.49], [2.01, 16.49, 41.49], [4.03, 0.54, 39.97], [4.03, 3.45, 40.03], [2.01, 16.51, 38.55], [2.01, 2.0, 38.55], [4.03, 3.47, 37.1], [4.03, 0.55, 37.1], [2.01, 2.0, 35.63], [2.01, 16.52, 35.63], [4.03, 0.54, 34.26], [4.03, 3.43, 34.26], [2.01, 16.42, 32.73], [2.01, 1.97, 32.5], [4.03, 15.07, 42.82], [4.03, 12.16, 42.76], [2.01, 13.63, 41.49], [2.01, 10.69, 41.49], [4.03, 12.16, 39.97], [4.03, 15.06, 40.03], [2.01, 10.7, 38.55], [2.01, 13.61, 38.55], [4.03, 15.05, 37.09], [4.03, 12.15, 37.07], [2.01, 13.55, 35.72], [2.02, 10.73, 35.67], [4.03, 11.99, 34.02], [4.03, 15.06, 34.26], [2.02, 11.42, 31.66], [2.01, 13.71, 33.04]], "relaxed_positions_A": [[4.04, 14.46, 7.58], [4.03, 11.68, 7.6], [2.02, 10.34, 8.29], [2.02, 15.81, 8.27], [4.03, 0.17, 9.62], [4.03, 8.54, 9.62], [2.02, 14.47, 10.66], [2.02, 11.67, 10.67], [2.02, 6.94, 10.64], [2.01, 1.78, 10.65], [4.03, 2.98, 11.74], [4.03, 5.74, 11.73], [4.03, 10.52, 11.81], [4.03, 15.62, 11.81], [2.02, 0.08, 12.98], [2.02, 8.63, 12.98], [4.04, 14.46, 14.15], [4.04, 11.68, 14.15], [4.04, 6.92, 14.15], [4.04, 1.79, 14.15], [2.02, 2.97, 15.32], [2.02, 5.75, 15.32], [2.02, 10.5, 15.32], [2.02, 15.63, 15.32], [4.04, 0.0, 16.48], [4.04, 8.71, 16.48], [2.02, 14.46, 17.65], [2.02, 11.68, 17.65], [2.02, 6.92, 17.65], [2.02, 1.79, 17.65], [0.0, 2.97, 18.81], [0.0, 5.75, 18.81], [0.0, 10.5, 18.81], [0.0, 15.63, 18.81], [2.02, 0.0, 19.98], [2.02, 8.71, 19.98], [4.04, 14.46, 21.14], [4.04, 11.68, 21.14], [4.04, 6.92, 21.14], [4.04, 1.79, 21.14], [2.02, 2.97, 22.31], [2.02, 5.75, 22.31], [2.02, 10.5, 22.31], [2.02, 15.63, 22.31], [4.04, 0.0, 23.47], [4.04, 8.71, 23.47], [2.02, 14.46, 24.64], [2.02, 11.68, 24.64], [2.02, 6.92, 24.64], [2.02, 1.79, 24.64], [0.0, 2.97, 25.8], [0.0, 5.75, 25.8], [0.0, 10.5, 25.8], [0.0, 15.63, 25.8], [2.02, 17.26, 27.31], [2.02, 8.75, 26.98], [-0.0, 14.08, 27.73], [4.03, 11.39, 28.23], [4.03, 7.05, 28.12], [4.03, 1.81, 28.16], [2.02, 3.09, 29.18], [2.02, 5.91, 29.29], [2.02, 10.53, 29.58], [2.02, 14.73, 29.19], [4.03, 13.81, 31.01], [4.03, 8.71, 30.65], [2.01, 6.76, 31.77], [2.01, 16.58, 30.34], [4.03, 0.48, 31.17], [4.03, 3.52, 31.56], [4.03, 9.24, 42.82], [4.03, 6.34, 42.76], [2.02, 7.81, 41.49], [2.01, 4.87, 41.49], [4.03, 6.34, 39.97], [4.03, 9.24, 40.03], [2.01, 4.88, 38.55], [2.01, 7.79, 38.55], [4.03, 9.24, 37.2], [4.03, 6.34, 37.03], [2.01, 7.79, 35.66], [2.01, 4.93, 35.62], [4.03, 6.47, 33.97], [4.03, 9.33, 34.42], [2.01, 4.7, 32.85], [2.01, 8.71, 32.94], [4.03, 3.44, 42.82], [4.03, 0.53, 42.76], [2.02, 2.0, 41.49], [2.01, 16.48, 41.49], [4.03, 0.53, 39.97], [4.03, 3.44, 40.03], [2.01, 16.5, 38.55], [2.01, 1.98, 38.55], [4.03, 3.46, 37.14], [4.03, 0.53, 37.12], [2.01, 2.01, 35.64], [2.01, 16.48, 35.64], [4.03, 0.52, 34.33], [4.03, 3.41, 34.27], [2.01, 16.4, 32.74], [2.01, 1.94, 32.63], [4.03, 15.05, 42.82], [4.03, 12.14, 42.76], [2.02, 13.61, 41.49], [2.01, 10.67, 41.49], [4.03, 12.14, 39.97], [4.03, 15.05, 40.03], [2.01, 10.69, 38.55], [2.01, 13.6, 38.55], [4.03, 15.03, 37.12], [4.03, 12.14, 37.09], [2.01, 13.56, 35.7], [2.01, 10.7, 35.67], [4.03, 12.04, 34.14], [4.03, 15.06, 34.24], [2.01, 11.29, 31.81], [2.02, 13.7, 33.01]], "largest_force_eV_per_A": 0.049}, "notes_on_the_results": {"warnings": ["Alone, the slab of CaIn₂P₂ has states deep in its gap, as a face that isn't fully reconstructed does. Its bare levels, the dipole and the work may therefore be far from a real surface's, and so may the line-up where the crystals hardly bond.", "A negative barrier's size isn't reliable, since the edges were corrected after the charge had settled, and the k-mesh misses the band's extremum. It means that there is little or no barrier, and that the other is about the gap.", "The joined cell has rearranged, moving an atom of Ca in CaIn₂P₂ by 3.7 Å, and another search could end elsewhere."]}, "run_times": ["structure search with the learned potential PET-MAD and D3 (118 atoms): 244 s on 16 vCPUs (AMD EPYC).", "r²SCAN+rVV10 potentials and edges of a bulk crystal in our DFT code (10 atoms): 14 s on 16 vCPUs (Intel Xeon).", "HSE06 band edges of a bulk crystal in our DFT code (10 atoms): 13 s on 16 vCPUs (Intel Xeon).", "r²SCAN+rVV10 relaxation of a slab in our DFT code, 7 runs (48 to 118 atoms): 61 to 647 s each on 16 vCPUs (AMD EPYC).", "r²SCAN+rVV10 single point of a slab in our DFT code, 7 runs (48 to 118 atoms): 45 to 411 s each on 16 vCPUs (AMD EPYC, Intel Xeon)."]}